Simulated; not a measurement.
{"series": "Adsorption of butanal on H-ended (100) faces", "what_changes": "the semiconductor", "about": "These values are gathered from the members' own records, and the series may have further members that aren't given here. A pair of members is compared in the methods that have both. The methods disagree on it if two put it in opposite orders, each by more than any stated margin, and it's otherwise too close to tell if one is within that margin. Signs are counted likewise. A percentage is null where the mean size is within the margin. Agreement between methods doesn't show that they're right.", "quantities": [{"quantity": "adsorption energy, in eV", "methods_and_checks": ["Plane-wave PAW DFT, with one adsorbate in a periodic slab's cell. A learned potential proposed the poses, r²SCAN+rVV10 relaxed the best, and the other functionals took its lowest structure, which they relaxed again on metals and left as it was elsewhere, so another form may be lower in them. Each value is for the lowest structure found in which the adsorbate stays whole, counted from the clean slab and the free adsorbate, and is negative for binding. A member that reacted in every start, or in effect in its lowest structure, is missing. Reactions weren't searched for and no barrier was calculated, so a member with no remark on a lower product may be only metastable too. Members can also differ in their cell, as each one's coverage shows, and unlike surfaces in their slab's thickness and in how fully they're ended."], "members": [{"member": "diamond(100)-(2×1), with one H on each dimer atom", "note": "1.0 per nm²; no bond to the surface; its class is unchecked against measurements", "r²SCAN+rVV10": -0.41, "rev-vdW-DF2": -0.35, "RPBE-D3": -0.39, "HSE06-D3": -0.4, "ωB97M-V": -0.48}, {"member": "Si(100)-(2×1), with one H on each dimer atom", "note": "0.8 per nm²; no bond to the surface; the search also met a lower product of a reaction, at -1.90 eV in r²SCAN+rVV10; its class is unchecked against measurements", "r²SCAN+rVV10": -0.35, "rev-vdW-DF2": -0.34, "RPBE-D3": -0.29, "HSE06-D3": -0.4, "ωB97M-V": -0.44}, {"member": "Si₀.₅Ge₀.₅(100)-(2×1), with one H on each dimer atom", "note": "0.8 per nm²; no bond to the surface; the search also met a lower product of a reaction, at -1.98 eV in r²SCAN+rVV10; its class is unchecked against measurements", "r²SCAN+rVV10": -0.36, "rev-vdW-DF2": -0.33, "RPBE-D3": -0.26, "HSE06-D3": -0.41, "ωB97M-V": -0.48}], "agreement": {"margin": 0.05, "all methods": {"on_each_member's_sign": {"agree": 3, "disagree": 0}, "on_each_pair's_order": {"agree": 0, "disagree": 0, "too_close_to_tell": 3}}, "rev-vdW-DF2 against r²SCAN+rVV10": {"on_each_member's_sign": {"agree": 3, "disagree": 0}, "on_each_pair's_order": {"agree": 0, "disagree": 0, "too_close_to_tell": 3}, "mean_difference": 0.0333, "mean_absolute_difference_as_percent_of_the_mean_size": 8.9, "mean_absolute_difference_in_changes_between_members_as_percent_of_their_mean_size": null}, "RPBE-D3 against r²SCAN+rVV10": {"on_each_member's_sign": {"agree": 3, "disagree": 0}, "on_each_pair's_order": {"agree": 1, "disagree": 0, "too_close_to_tell": 2}, "mean_difference": 0.06, "mean_absolute_difference_as_percent_of_the_mean_size": 16.1, "mean_absolute_difference_in_changes_between_members_as_percent_of_their_mean_size": null}, "HSE06-D3 against r²SCAN+rVV10": {"on_each_member's_sign": {"agree": 3, "disagree": 0}, "on_each_pair's_order": {"agree": 0, "disagree": 0, "too_close_to_tell": 3}, "mean_difference": -0.03, "mean_absolute_difference_as_percent_of_the_mean_size": 9.8, "mean_absolute_difference_in_changes_between_members_as_percent_of_their_mean_size": null}, "ωB97M-V against r²SCAN+rVV10": {"on_each_member's_sign": {"agree": 3, "disagree": 0}, "on_each_pair's_order": {"agree": 0, "disagree": 0, "too_close_to_tell": 3}, "mean_difference": -0.0933, "mean_absolute_difference_as_percent_of_the_mean_size": 25.0, "mean_absolute_difference_in_changes_between_members_as_percent_of_their_mean_size": null}}}]}